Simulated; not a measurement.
{"series": "Grain boundaries in RhAl (CsCl type): symmetric tilt about [001]", "what_changes": "the tilt angle, which is 0° on (100)", "about": "These values are gathered from the members' own records, and the series may have further members that aren't given here. A pair of members is compared in the methods that have both. The methods disagree on it if two put it in opposite orders, each by more than any stated margin, and it's otherwise too close to tell if one is within that margin. Signs are counted likewise. A percentage is null where the mean size is within the margin. Agreement between methods doesn't show that they're right.", "quantities": [{"quantity": "the boundary's energy, in J/m²", "methods_and_checks": [{"for": ["18.9°, Σ37 (610)[001] symmetric tilt boundary", "22.6°, Σ13 (510)[001] symmetric tilt boundary", "43.6°, Σ29 (520)[001] symmetric tilt boundary", "53.1°, Σ5 (210)[001] symmetric tilt boundary", "61.9°, Σ17 (530)[001] symmetric tilt boundary", "67.4°, Σ13 (320)[001] symmetric tilt boundary", "73.7°, Σ25 (430)[001] symmetric tilt boundary", "77.3°, Σ41 (540)[001] symmetric tilt boundary"], "about": "DFT at 0 K in the DFT code, on the lowest form that a search with potentials found, but for any that was set aside. r²SCAN relaxed it, and PBEsol and RPBE are single points, scaled to their own bulk volumes. The boundary has the crystal's own composition. The parted faces keep the boundary's repeat, with no larger reconstruction, and may keep part of the boundary. A larger repeat or a further search may find a weaker cut. Our energies of conducting compounds' boundaries have no lab check, as we found no usable measurement."}, {"for": ["28.1°, Σ17 (410)[001] symmetric tilt boundary", "36.9°, Σ5 (310)[001] symmetric tilt boundary"], "about": "DFT at 0 K in the DFT code, on the lowest form that a search with potentials found, but for any that was set aside. r²SCAN relaxed it, and PBEsol and RPBE are single points, scaled to their own bulk volumes. The boundary has the crystal's own composition. The parted faces keep the boundary's repeat, or a small multiple of it, with no larger reconstruction, and may keep part of the boundary. A larger repeat or a further search may find a weaker cut. Our energies of conducting compounds' boundaries have no lab check, as we found no usable measurement."}], "members": [{"member": "18.9°, Σ37 (610)[001] symmetric tilt boundary", "r²SCAN": 1.326, "PBEsol": 1.291, "RPBE": 1.13}, {"member": "22.6°, Σ13 (510)[001] symmetric tilt boundary", "r²SCAN": 1.351, "PBEsol": 1.317, "RPBE": 1.149}, {"member": "28.1°, Σ17 (410)[001] symmetric tilt boundary", "r²SCAN": 1.532, "PBEsol": 1.499, "RPBE": 1.311}, {"member": "36.9°, Σ5 (310)[001] symmetric tilt boundary", "r²SCAN": 1.503, "PBEsol": 1.473, "RPBE": 1.284}, {"member": "43.6°, Σ29 (520)[001] symmetric tilt boundary", "r²SCAN": 1.643, "PBEsol": 1.604, "RPBE": 1.398}, {"member": "53.1°, Σ5 (210)[001] symmetric tilt boundary", "r²SCAN": 1.694, "PBEsol": 1.654, "RPBE": 1.451}, {"member": "61.9°, Σ17 (530)[001] symmetric tilt boundary", "r²SCAN": 1.626, "PBEsol": 1.577, "RPBE": 1.38}, {"member": "67.4°, Σ13 (320)[001] symmetric tilt boundary", "r²SCAN": 1.682, "PBEsol": 1.63, "RPBE": 1.422}, {"member": "73.7°, Σ25 (430)[001] symmetric tilt boundary", "note": "The grains are distorted even in their middles (an atom's neighbours lie up to 0.13 Å from their places), so the two boundaries interact. ", "r²SCAN": 1.488, "PBEsol": 1.453, "RPBE": 1.272}, {"member": "77.3°, Σ41 (540)[001] symmetric tilt boundary", "note": "Few or none of the search's random starts led straight to this form, so a lower one may well exist.", "r²SCAN": 1.347, "PBEsol": 1.31, "RPBE": 1.143}], "agreement": {"margin": 0.02, "all methods": {"on_each_member's_sign": {"agree": 10, "disagree": 0}, "on_each_pair's_order": {"agree": 39, "disagree": 0, "too_close_to_tell": 6}}, "PBEsol against r²SCAN": {"on_each_member's_sign": {"agree": 10, "disagree": 0}, "on_each_pair's_order": {"agree": 40, "disagree": 0, "too_close_to_tell": 5}, "mean_difference": -0.0384, "mean_absolute_difference_as_percent_of_the_mean_size": 2.5, "mean_absolute_difference_in_changes_between_members_as_percent_of_their_mean_size": 4.7}, "RPBE against r²SCAN": {"on_each_member's_sign": {"agree": 10, "disagree": 0}, "on_each_pair's_order": {"agree": 39, "disagree": 0, "too_close_to_tell": 6}, "mean_difference": -0.225, "mean_absolute_difference_as_percent_of_the_mean_size": 14.8, "mean_absolute_difference_in_changes_between_members_as_percent_of_their_mean_size": 15.5}}}, {"quantity": "the work of separation, in J/m²", "methods_and_checks": [{"for": ["18.9°, Σ37 (610)[001] symmetric tilt boundary", "22.6°, Σ13 (510)[001] symmetric tilt boundary", "43.6°, Σ29 (520)[001] symmetric tilt boundary", "53.1°, Σ5 (210)[001] symmetric tilt boundary", "61.9°, Σ17 (530)[001] symmetric tilt boundary", "67.4°, Σ13 (320)[001] symmetric tilt boundary", "73.7°, Σ25 (430)[001] symmetric tilt boundary", "77.3°, Σ41 (540)[001] symmetric tilt boundary"], "about": "DFT at 0 K in the DFT code, on the lowest form that a search with potentials found, but for any that was set aside. r²SCAN relaxed it, and PBEsol and RPBE are single points, scaled to their own bulk volumes. The boundary has the crystal's own composition. The parted faces keep the boundary's repeat, with no larger reconstruction, and may keep part of the boundary. A larger repeat or a further search may find a weaker cut. Our energies of conducting compounds' boundaries have no lab check, as we found no usable measurement."}, {"for": ["28.1°, Σ17 (410)[001] symmetric tilt boundary", "36.9°, Σ5 (310)[001] symmetric tilt boundary"], "about": "DFT at 0 K in the DFT code, on the lowest form that a search with potentials found, but for any that was set aside. r²SCAN relaxed it, and PBEsol and RPBE are single points, scaled to their own bulk volumes. The boundary has the crystal's own composition. The parted faces keep the boundary's repeat, or a small multiple of it, with no larger reconstruction, and may keep part of the boundary. A larger repeat or a further search may find a weaker cut. Our energies of conducting compounds' boundaries have no lab check, as we found no usable measurement."}], "members": [{"member": "18.9°, Σ37 (610)[001] symmetric tilt boundary", "r²SCAN": 3.66, "PBEsol": 3.89, "RPBE": 3.04}, {"member": "22.6°, Σ13 (510)[001] symmetric tilt boundary", "r²SCAN": 3.78, "PBEsol": 4.03, "RPBE": 3.13}, {"member": "28.1°, Σ17 (410)[001] symmetric tilt boundary", "r²SCAN": 3.44, "PBEsol": 3.66, "RPBE": 2.84}, {"member": "36.9°, Σ5 (310)[001] symmetric tilt boundary", "r²SCAN": 3.4, "PBEsol": 3.6, "RPBE": 2.79}, {"member": "43.6°, Σ29 (520)[001] symmetric tilt boundary", "r²SCAN": 3.25, "PBEsol": 3.49, "RPBE": 2.68}, {"member": "53.1°, Σ5 (210)[001] symmetric tilt boundary", "r²SCAN": 3.05, "PBEsol": 3.28, "RPBE": 2.46}, {"member": "61.9°, Σ17 (530)[001] symmetric tilt boundary", "r²SCAN": 2.92, "PBEsol": 3.14, "RPBE": 2.38}, {"member": "67.4°, Σ13 (320)[001] symmetric tilt boundary", "r²SCAN": 2.8, "PBEsol": 3.02, "RPBE": 2.28}, {"member": "73.7°, Σ25 (430)[001] symmetric tilt boundary", "note": "The grains are distorted even in their middles (an atom's neighbours lie up to 0.13 Å from their places), so the two boundaries interact. ", "r²SCAN": 2.86, "PBEsol": 3.04, "RPBE": 2.31}, {"member": "77.3°, Σ41 (540)[001] symmetric tilt boundary", "note": "Few or none of the search's random starts led straight to this form, so a lower one may well exist.", "r²SCAN": 2.9, "PBEsol": 3.08, "RPBE": 2.35}], "agreement": {"margin": 0.04, "all methods": {"on_each_member's_sign": {"agree": 10, "disagree": 0}, "on_each_pair's_order": {"agree": 41, "disagree": 0, "too_close_to_tell": 4}}, "PBEsol against r²SCAN": {"on_each_member's_sign": {"agree": 10, "disagree": 0}, "on_each_pair's_order": {"agree": 41, "disagree": 0, "too_close_to_tell": 4}, "mean_difference": 0.217, "mean_absolute_difference_as_percent_of_the_mean_size": 6.8, "mean_absolute_difference_in_changes_between_members_as_percent_of_their_mean_size": 6.6}, "RPBE against r²SCAN": {"on_each_member's_sign": {"agree": 10, "disagree": 0}, "on_each_pair's_order": {"agree": 41, "disagree": 0, "too_close_to_tell": 4}, "mean_difference": -0.58, "mean_absolute_difference_as_percent_of_the_mean_size": 18.1, "mean_absolute_difference_in_changes_between_members_as_percent_of_their_mean_size": 11.7}}}, {"quantity": "the excess volume, in Å³/Å²", "methods_and_checks": [{"for": ["18.9°, Σ37 (610)[001] symmetric tilt boundary", "22.6°, Σ13 (510)[001] symmetric tilt boundary", "43.6°, Σ29 (520)[001] symmetric tilt boundary", "53.1°, Σ5 (210)[001] symmetric tilt boundary", "61.9°, Σ17 (530)[001] symmetric tilt boundary", "67.4°, Σ13 (320)[001] symmetric tilt boundary", "73.7°, Σ25 (430)[001] symmetric tilt boundary", "77.3°, Σ41 (540)[001] symmetric tilt boundary"], "about": "DFT at 0 K in the DFT code, on the lowest form that a search with potentials found, but for any that was set aside. r²SCAN relaxed it, and PBEsol and RPBE are single points, scaled to their own bulk volumes. The boundary has the crystal's own composition. The parted faces keep the boundary's repeat, with no larger reconstruction, and may keep part of the boundary. A larger repeat or a further search may find a weaker cut. Our energies of conducting compounds' boundaries have no lab check, as we found no usable measurement."}, {"for": ["28.1°, Σ17 (410)[001] symmetric tilt boundary", "36.9°, Σ5 (310)[001] symmetric tilt boundary"], "about": "DFT at 0 K in the DFT code, on the lowest form that a search with potentials found, but for any that was set aside. r²SCAN relaxed it, and PBEsol and RPBE are single points, scaled to their own bulk volumes. The boundary has the crystal's own composition. The parted faces keep the boundary's repeat, or a small multiple of it, with no larger reconstruction, and may keep part of the boundary. A larger repeat or a further search may find a weaker cut. Our energies of conducting compounds' boundaries have no lab check, as we found no usable measurement."}], "members": [{"member": "18.9°, Σ37 (610)[001] symmetric tilt boundary", "r²SCAN": 0.38}, {"member": "22.6°, Σ13 (510)[001] symmetric tilt boundary", "r²SCAN": 0.41}, {"member": "28.1°, Σ17 (410)[001] symmetric tilt boundary", "r²SCAN": 0.43}, {"member": "36.9°, Σ5 (310)[001] symmetric tilt boundary", "r²SCAN": 0.47}, {"member": "43.6°, Σ29 (520)[001] symmetric tilt boundary", "r²SCAN": 0.51}, {"member": "53.1°, Σ5 (210)[001] symmetric tilt boundary", "r²SCAN": 0.42}, {"member": "61.9°, Σ17 (530)[001] symmetric tilt boundary", "r²SCAN": 0.46}, {"member": "67.4°, Σ13 (320)[001] symmetric tilt boundary", "r²SCAN": 0.47}, {"member": "73.7°, Σ25 (430)[001] symmetric tilt boundary", "note": "The grains are distorted even in their middles (an atom's neighbours lie up to 0.13 Å from their places), so the two boundaries interact. ", "r²SCAN": 0.36}, {"member": "77.3°, Σ41 (540)[001] symmetric tilt boundary", "note": "Few or none of the search's random starts led straight to this form, so a lower one may well exist.", "r²SCAN": 0.32}]}]}